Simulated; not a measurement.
{"series": "Grain boundaries in C (diamond): the misorientation of the (111) twin, on other planes through [1-10]", "what_changes": "the plane's inclination to (111)", "about": "These values are gathered from the members' own records, and the series may have further members that aren't given here. A pair of members is compared in the methods that have both. The methods disagree on it if two put it in opposite orders, each by more than any stated margin, and it's otherwise too close to tell if one is within that margin. Signs are counted likewise. A percentage is null where the mean size is within the margin. Agreement between methods doesn't show that they're right.", "quantities": [{"quantity": "the boundary's energy, in J/m²", "methods_and_checks": ["DFT at 0 K in the DFT code, on the lowest form that a search with potentials found, but for any that was set aside. r²SCAN relaxed it, and HSE06 and PBEsol are single points, scaled to their own bulk volumes. The parted faces keep the boundary's repeat, with no larger reconstruction, and may keep part of the boundary. A larger repeat or a further search may find a weaker cut. Our energies of semiconductors' boundaries have no lab check, as we found no usable measurement in Si or Ge."], "members": [{"member": "0.0°, Σ3 (111)[1-10] symmetric tilt boundary", "note": "In its relaxed cleaved cell, one layer has come away from a face as a graphene sheet, and the work of separation includes that change. On average its cut runs about 2 Å to one side of the boundary's plane, so one face may keep most or all of the boundary.", "r²SCAN": 0.123, "HSE06": 0.121, "PBEsol": 0.098}, {"member": "29.5°, Σ3 (771)/(113)[1-10] asymmetric tilt boundary", "note": "Few or none of the search's random starts led straight to this form, so a lower one may well exist. The grains are distorted even in their middles (an atom's neighbours lie up to 0.18 Å from their places), so the two boundaries interact. ", "r²SCAN": 2.228, "HSE06": 2.326, "PBEsol": 2.133}, {"member": "35.3°, Σ3 (110)/(114)[1-10] asymmetric tilt boundary", "note": "On average its cut runs about 2 Å to one side of the boundary's plane, so one face may keep most or all of the boundary. The grains are distorted even in their middles (an atom's neighbours lie up to 0.13 Å from their places), so the two boundaries interact. ", "r²SCAN": 2.578, "HSE06": 2.693, "PBEsol": 2.474}, {"member": "43.3°, Σ3 (55-1)/(117)[1-10] asymmetric tilt boundary", "r²SCAN": 3.036, "HSE06": 3.174, "PBEsol": 2.923}, {"member": "54.7°, Σ3 (22-1)/(001)[1-10] asymmetric tilt boundary", "note": "Few or none of the search's random starts led straight to this form, so a lower one may well exist.", "r²SCAN": 3.608, "HSE06": 3.766, "PBEsol": 3.466}, {"member": "70.5°, Σ3 (11-1)/(-1-15)[1-10] asymmetric tilt boundary", "note": "Few or none of the search's random starts led straight to this form, so a lower one may well exist.", "r²SCAN": 3.313, "HSE06": 3.501, "PBEsol": 3.355}, {"member": "80.0°, Σ3 (55-7)/(-1-13)[1-10] asymmetric tilt boundary", "note": "Few or none of the search's random starts led straight to this form, so a lower one may well exist. The grains are distorted even in their middles (an atom's neighbours lie up to 0.15 Å from their places), so the two boundaries interact. ", "r²SCAN": 2.566, "HSE06": 2.574, "PBEsol": 2.438}], "agreement": {"margin": 0.02, "all methods": {"on_each_member's_sign": {"agree": 7, "disagree": 0}, "on_each_pair's_order": {"agree": 20, "disagree": 0, "too_close_to_tell": 1}}, "HSE06 against r²SCAN": {"on_each_member's_sign": {"agree": 7, "disagree": 0}, "on_each_pair's_order": {"agree": 20, "disagree": 0, "too_close_to_tell": 1}, "mean_difference": 0.1, "mean_absolute_difference_as_percent_of_the_mean_size": 4.1, "mean_absolute_difference_in_changes_between_members_as_percent_of_their_mean_size": 6.9}, "PBEsol against r²SCAN": {"on_each_member's_sign": {"agree": 7, "disagree": 0}, "on_each_pair's_order": {"agree": 20, "disagree": 0, "too_close_to_tell": 1}, "mean_difference": -0.0807, "mean_absolute_difference_as_percent_of_the_mean_size": 3.7, "mean_absolute_difference_in_changes_between_members_as_percent_of_their_mean_size": 5.9}}}, {"quantity": "the work of separation, in J/m²", "methods_and_checks": ["DFT at 0 K in the DFT code, on the lowest form that a search with potentials found, but for any that was set aside. r²SCAN relaxed it, and HSE06 and PBEsol are single points, scaled to their own bulk volumes. The parted faces keep the boundary's repeat, with no larger reconstruction, and may keep part of the boundary. A larger repeat or a further search may find a weaker cut. Our energies of semiconductors' boundaries have no lab check, as we found no usable measurement in Si or Ge."], "members": [{"member": "0.0°, Σ3 (111)[1-10] symmetric tilt boundary", "note": "In its relaxed cleaved cell, one layer has come away from a face as a graphene sheet, and the work of separation includes that change. On average its cut runs about 2 Å to one side of the boundary's plane, so one face may keep most or all of the boundary.", "r²SCAN": 9.34, "HSE06": 10.58, "PBEsol": 11.2}, {"member": "29.5°, Σ3 (771)/(113)[1-10] asymmetric tilt boundary", "note": "Few or none of the search's random starts led straight to this form, so a lower one may well exist. The grains are distorted even in their middles (an atom's neighbours lie up to 0.18 Å from their places), so the two boundaries interact. ", "r²SCAN": 8.51, "HSE06": 8.98, "PBEsol": 8.71}, {"member": "35.3°, Σ3 (110)/(114)[1-10] asymmetric tilt boundary", "note": "On average its cut runs about 2 Å to one side of the boundary's plane, so one face may keep most or all of the boundary. The grains are distorted even in their middles (an atom's neighbours lie up to 0.13 Å from their places), so the two boundaries interact. ", "r²SCAN": 8.26, "HSE06": 9.04, "PBEsol": 8.82}, {"member": "43.3°, Σ3 (55-1)/(117)[1-10] asymmetric tilt boundary", "r²SCAN": 7.98, "HSE06": 8.78, "PBEsol": 8.71}, {"member": "54.7°, Σ3 (22-1)/(001)[1-10] asymmetric tilt boundary", "note": "Few or none of the search's random starts led straight to this form, so a lower one may well exist.", "r²SCAN": 6.54, "HSE06": 7.49, "PBEsol": 7.65}, {"member": "70.5°, Σ3 (11-1)/(-1-15)[1-10] asymmetric tilt boundary", "note": "Few or none of the search's random starts led straight to this form, so a lower one may well exist.", "r²SCAN": 7.33, "HSE06": 7.9, "PBEsol": 7.55}, {"member": "80.0°, Σ3 (55-7)/(-1-13)[1-10] asymmetric tilt boundary", "note": "Few or none of the search's random starts led straight to this form, so a lower one may well exist. The grains are distorted even in their middles (an atom's neighbours lie up to 0.15 Å from their places), so the two boundaries interact. ", "r²SCAN": 7.73, "HSE06": 8.55, "PBEsol": 8.74}], "agreement": {"margin": 0.04, "all methods": {"on_each_member's_sign": {"agree": 7, "disagree": 0}, "on_each_pair's_order": {"agree": 16, "disagree": 2, "too_close_to_tell": 3}}, "HSE06 against r²SCAN": {"on_each_member's_sign": {"agree": 7, "disagree": 0}, "on_each_pair's_order": {"agree": 20, "disagree": 1}, "mean_difference": 0.804, "mean_absolute_difference_as_percent_of_the_mean_size": 10.1, "mean_absolute_difference_in_changes_between_members_as_percent_of_their_mean_size": 27.5}, "PBEsol against r²SCAN": {"on_each_member's_sign": {"agree": 7, "disagree": 0}, "on_each_pair's_order": {"agree": 16, "disagree": 2, "too_close_to_tell": 3}, "mean_difference": 0.813, "mean_absolute_difference_as_percent_of_the_mean_size": 10.2, "mean_absolute_difference_in_changes_between_members_as_percent_of_their_mean_size": 63.9}}}, {"quantity": "the excess volume, in Å³/Å²", "methods_and_checks": ["DFT at 0 K in the DFT code, on the lowest form that a search with potentials found, but for any that was set aside. r²SCAN relaxed it, and HSE06 and PBEsol are single points, scaled to their own bulk volumes. The parted faces keep the boundary's repeat, with no larger reconstruction, and may keep part of the boundary. A larger repeat or a further search may find a weaker cut. Our energies of semiconductors' boundaries have no lab check, as we found no usable measurement in Si or Ge."], "members": [{"member": "0.0°, Σ3 (111)[1-10] symmetric tilt boundary", "note": "In its relaxed cleaved cell, one layer has come away from a face as a graphene sheet, and the work of separation includes that change. On average its cut runs about 2 Å to one side of the boundary's plane, so one face may keep most or all of the boundary.", "r²SCAN": 0.03}, {"member": "29.5°, Σ3 (771)/(113)[1-10] asymmetric tilt boundary", "note": "Few or none of the search's random starts led straight to this form, so a lower one may well exist. The grains are distorted even in their middles (an atom's neighbours lie up to 0.18 Å from their places), so the two boundaries interact. ", "r²SCAN": 0.16}, {"member": "35.3°, Σ3 (110)/(114)[1-10] asymmetric tilt boundary", "note": "On average its cut runs about 2 Å to one side of the boundary's plane, so one face may keep most or all of the boundary. The grains are distorted even in their middles (an atom's neighbours lie up to 0.13 Å from their places), so the two boundaries interact. ", "r²SCAN": 0.18}, {"member": "43.3°, Σ3 (55-1)/(117)[1-10] asymmetric tilt boundary", "r²SCAN": 0.21}, {"member": "54.7°, Σ3 (22-1)/(001)[1-10] asymmetric tilt boundary", "note": "Few or none of the search's random starts led straight to this form, so a lower one may well exist.", "r²SCAN": 0.16}, {"member": "70.5°, Σ3 (11-1)/(-1-15)[1-10] asymmetric tilt boundary", "note": "Few or none of the search's random starts led straight to this form, so a lower one may well exist.", "r²SCAN": 0.29}, {"member": "80.0°, Σ3 (55-7)/(-1-13)[1-10] asymmetric tilt boundary", "note": "Few or none of the search's random starts led straight to this form, so a lower one may well exist. The grains are distorted even in their middles (an atom's neighbours lie up to 0.15 Å from their places), so the two boundaries interact. ", "r²SCAN": 0.31}]}]}